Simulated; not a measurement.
{"formula": "Cs2VPoSe2", "space_group": "C2/m", "property": "effective masses", "method": {"name": "r²SCAN+rVV10 without spin–orbit coupling or phonons, as the bare bands' conductivity masses, averaged over each edge's carriers at 300 K", "program": "The DFT code and BoltzTraP2 26.3.1"}, "notes": ["A carrier's mass is the harmonic mean over directions.", "The distance to the next band is the least at one k-point, among the states within 0.1 eV of the edge.", "The masses are averaged over magnetic domains.", "Spin–orbit coupling on its heavy atoms can change the masses markedly.", "The moments are held in their order, which a real crystal may have lost at 300 K. Another order, even of nearly the same energy, can halve or double a heavy mass.", "Values are capped at 50 mₑ. A heavier mass is only rough, and the interpolation's noise can make it far too light.", "The remaining notes are on the crystal's structure and ground state.", "Nearly all the compounds of Po from which the hull is built are copies of like elements' compounds, so a missing competing phase is likelier than usual.", "Without a U, the gap in r²SCAN+rVV10 of a compound with moments on an open d shell can be several times too narrow.", "r²SCAN+rVV10 can choose the wrong magnetic order, or give one to a crystal that really has none."], "caution": "Some of these results are doubtful; see the notes after them.", "structure": {"cell": {"a": 14.414, "b": 7.621, "c": 10.514, "beta": 125.01}, "sites": [["Cs", "4i", 0.0732, 0, 0.3535], ["Cs", "4i", 0.269, 0, 0.1553], ["V", "4i", 0.3988, 0, 0.8435], ["Po", "4i", 0.4021, 0, 0.6002], ["Se", "4g", 0, 0.2528, 0], ["Se", "4i", 0.2183, 0, 0.776]], "relaxed_in": "r²SCAN+rVV10", "starting_structure": "a guess, made by putting other elements into another crystal's structure, with its cell estimated from like compounds, by learned potentials and a fit to DFT's volumes"}, "values": {"electron_mass_mₑ": 3.0, "electron_masses_by_direction_mₑ": {"at 17° from the normal to the ab plane": 1.7, "at 17° from a": 3.5, "along b": 7.0}, "electron_density_of_states_mass_mₑ": 2.5, "effective_density_of_conduction_states_at_300_K_per_cm3": 1e+20, "distance_to_the_next_conduction_band_of_its_spin_eV": 0.06, "hole_mass_mₑ": 8.2, "hole_masses_by_direction_mₑ": {"along b": 3.8, "along c": 11, "normal to the bc plane": "over 50"}, "hole_density_of_states_mass_mₑ": 7.9, "effective_density_of_valence_states_at_300_K_per_cm3": 5.5e+20, "distance_to_the_next_valence_band_of_its_spin_eV": 0.01}, "ground_state": {"method": "r²SCAN+rVV10", "program": "dft", "energy_above_hull_meV_per_atom": 60, "magnetic_order": "antiferromagnetic"}, "notes_on_the_results": {"notes": ["Holes: 3.82 mₑ along b, 10.7 along c and 97 normal to the bc plane, with a harmonic mean of 8.20. Their density-of-states mass, with all bands and valleys, is 7.85 mₑ. At the edge's own wavevector, the next band of its spin lies 0.15 eV lower. Among the states within 0.1 eV of the edge, that vertical distance falls to about 0.01 eV.", "HSE06 puts a band edge in another valley, so the masses may differ from these.", "The gap of these bands, 0.78 eV, is well under HSE06's, 1.70, but HSE06 can overstate the gaps of such compounds, so either may be the nearer.", "The magnetic cell is twice as large as the crystal's primitive cell. That folds the bands, so the next band can be the same one, brought from another wavevector.", "The remaining notes are on the crystal's structure and ground state.", "The ground state's band edges weren't searched for again with spin–orbit coupling, so its gap with that may be too wide."], "on_the_method": {"known_error": "We have no test on magnets or on bands as narrow as its holes', whose masses depend strongly on the functional, and whose real carriers often hop as small polarons."}}, "run_times": {"this_property": ["r²SCAN+rVV10 single point with band energies, 5 runs (24 atoms, 54 k-points, spin-polarised): from 9.1 min (bands at 37 k-points) to 20 min (bands at 320 k-points) on 16 vCPUs (Intel Xeon), summing to 74 min.", "BoltzTraP2, band interpolation and Boltzmann transport (24 atoms, 12 bands, 366 irreducible k-points): 6 s on 4 vCPUs (AMD EPYC).", "Together these used 20 vCPU-hours."]}}